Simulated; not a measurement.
{"series": "Pairs of a vacancy of O with a defect on a site of O in crystalline InGaZnO4 with Ga and Zn ordered, at the charge +2", "what_changes": "the partner", "about": "These values are gathered from the members' own records, and the series may have further members that aren't given here. A pair of members is compared in the methods that have both. The methods disagree on it if two put it in opposite orders, each by more than any stated margin, and it's otherwise too close to tell if one is within that margin. Signs are counted likewise. A percentage is null where the mean size is within the margin. Agreement between methods doesn't show that they're right.", "quantities": [{"quantity": "the relaxation volume with the Fermi level tied to the conduction band's edge, in Å³", "methods_and_checks": ["Plane-wave PAW DFT, from supercells' stresses, with each method on its own lattice. Against measurements, and as a share of their mean size, HSE06 missed the volumes of 12 dopants in Si, Ge, GaAs and diamond by 20% on average, the pressure shifts of 16 levels in Si, Ge, GaAs and InP by 19%, and the traceless dipoles of 6 defects in Si and diamond by 26%, with every clear sign right. Most of those levels' shifts are largely the band's own. No other host was checked, and so no oxide or nitride."], "members": [{"member": "N on a site of O", "note": "In the search this pair lay above its separated parts at every Fermi level, so it isn't bound, and would last only while they can't move.", "HSE06": 17.4, "DD-r²SCAN": 13.7, "r²SCAN": 12.7}, {"member": "a vacancy of O", "HSE06": 14.7, "DD-r²SCAN": 13.3, "r²SCAN": 12.4}], "agreement": {"margin": 0.7, "all methods": {"on_each_member's_sign": {"agree": 2, "disagree": 0}, "on_each_pair's_order": {"agree": 0, "disagree": 0, "too_close_to_tell": 1}}, "DD-r²SCAN against HSE06": {"on_each_member's_sign": {"agree": 2, "disagree": 0}, "on_each_pair's_order": {"agree": 0, "disagree": 0, "too_close_to_tell": 1}, "mean_difference": -2.55, "mean_absolute_difference_as_percent_of_the_mean_size": 15.9, "mean_absolute_difference_in_changes_between_members_as_percent_of_their_mean_size": 85.2}, "r²SCAN against HSE06": {"on_each_member's_sign": {"agree": 2, "disagree": 0}, "on_each_pair's_order": {"agree": 0, "disagree": 0, "too_close_to_tell": 1}, "mean_difference": -3.5, "mean_absolute_difference_as_percent_of_the_mean_size": 21.8, "mean_absolute_difference_in_changes_between_members_as_percent_of_their_mean_size": 88.9}}}]}